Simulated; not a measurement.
{"formula": "La4Pt3Cu", "space_group": "Pm", "property": "Bader charges", "method": {"name": "r²SCAN, with Bader's analysis of the density", "program": "our DFT code", "known_error": "In our tests on over 100 crystals, our DFT code's and VASP's mean charges of an element differed by 0.01 e in the median, and by about 0.3 e at most, in perchlorates, where our DFT code's match a calculation with all the electrons."}, "notes": ["Sites are numbered by element in the order of the structure's list, and are given only where an element's atoms differ by 0.05 e or more.", "A Bader charge is not an oxidation state: in a salt it's usually smaller, and in an alloy it also counts how the atoms share the space.", "Our own script averages the atoms' charges, and gives any maximum of the density on a bond between two like atoms of a non-metal or metalloid to those atoms.", "Electrons between the atoms, as in an electride, count as an atom's unless the density has a maximum there.", "The values leave out spin–orbit coupling."], "values": {"mean_charges_e": {"La": 1.42, "Pt": -1.62, "Cu": -0.82}, "charges_of_unlike_sites_e": {"La1": 1.42, "La2": 1.41, "La3": 1.39, "La4": 1.46, "Pt1": -1.56, "Pt2": -1.68, "Pt3": -1.62}, "mean_basin_volumes_Å3": {"La": 23.0, "Pt": 29.4, "Cu": 22.2}}, "structure": {"cell": {"a": 5.794, "b": 4.615, "c": 7.559, "beta": 90.7}, "sites": [["La", "1a", 0, 0, 0], ["La", "1a", 0.2241, 0, 0.4879], ["La", "1b", 0.4957, 0.5, 0.8669], ["La", "1b", 0.709, 0.5, 0.3596], ["Pt", "1a", 0.5174, 0, 0.1283], ["Pt", "1a", 0.7325, 0, 0.6417], ["Pt", "1b", 0.1897, 0.5, 0.2286], ["Cu", "1b", 0.982, 0.5, 0.7131]], "relaxed_in": "r²SCAN", "starting_structure": "a guess, made by putting other elements into another crystal's structure, and relaxing or resizing it with learned potentials"}, "ground_state": {"method": "r²SCAN", "program": "our DFT code", "energy_above_hull_meV_per_atom": 3, "magnetic_order": "none"}, "run_times": {"this_property": ["Our DFT code, r²SCAN single point with Bader charges (8 atoms, 480 k-points): 27 s on 16 vCPUs (AMD EPYC)."]}}